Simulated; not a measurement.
{"material": "Pm-3m HfRu(100) on Fm-3m PrN(100)", "family": "metals on semiconductors and insulators", "design": {"substrate": "PrN", "film": "HfRu", "fit": 1}, "method": "One abrupt interface between two stoichiometric slabs in vacuum, at 0 K, with the film strained to the substrate. Indices are on the axes of each space group's standard setting. Each crystal was relaxed beforehand in r²SCAN+rVV10 in VASP. The learned potential PET-MAD ranked its faces and endings, and with D3 chose the arrangement, and but for magnetic metals and some other magnets set the film's thinning and inner displacements and each slab's far face, which DFT holds as they are. r²SCAN+rVV10 in our DFT code (PAW, 480 eV, dipole correction) relaxed up to 6 Å on each side of the interface, and the same atoms of each slab alone, for up to three pairs of endings. The values are those of the pair with the highest work of separation less the cost of its two cuts, which is the potential's less what the bare slabs gain in DFT. Band edges are those of the unstrained bulk crystals in HSE06, plus any spin–orbit shift from r²SCAN in VASP, lined up by the atoms' potentials in each slab's middle, and followed to the interface along any field there.", "check_against_measurements": {"summary": "The barriers were compared with published measurements on 249 pairs, whatever face was measured and with a pair's two barriers related by its measured gap, and were 0.45 eV off for electrons and 0.53 for holes (root mean square), with the largest misses on wide gaps. Their differences between two substrates under one metal beat predicting none, though for electrons only narrowly without the gaps of over 5 eV, but those between two metals on one substrate didn't: they were 0.44 eV off against 0.38, though 70% of those measured at 0.2 eV or more had the right sign. The works were compared with those of 62 pairs, mostly from liquid drops on ceramics or glass and then raised by 28% (the median by which the solid metals' calculated surface energies exceed their liquids' measured surface tensions), and were 0.76 J/m² too high on average, most of all on nitrides, SiC and diamond, and their differences were worse than predicting none (1.04 against 0.54 J/m²). The dipole is unchecked. Where two metals' barriers were calculated to differ by 0.65 eV or more, the measured difference was typically a third of that, so a ranking of metals is the calculation's, and may not hold in real contacts. The 25 electron barriers that were calculated at 0.6 eV or less, with 1.5 eV or more for holes, were 0.5 eV too low on average. About a fifth of the library was added after this comparison: most of its magnets, ordered alloys and semimetals, every crystal of over 24 atoms, and those with Pr, Nd or a noble gas. Eleven electron barriers with those metals, seven of them Cr's, were then 0.77 eV off, or 0.43 without Cr on BN, which was 2.2 eV too low. Three more were stopped unfinished.", "properties": {"electron barrier": {"bar": "missed, with an error in a change of substrate of 0.63 eV, against a bar of 0.40 and 1.31 for predicting no change", "least_change_taken_as_resolved": "0.65 eV"}, "hole barrier": {"bar": "missed, with an error in a change of substrate of 0.80 eV, against a bar of 0.40 and 1.71 for predicting no change", "least_change_taken_as_resolved": "0.8 eV"}}, "failed": {"a barrier's change between two metals on one substrate": "an error of 0.44 eV, against a bar of 0.40 and 0.38 for predicting no change", "work of separation": "an error in a change of 1.04 J/m², against a bar of 0.45 and 0.54 for predicting no change"}}, "warnings": ["The 4f electrons of Pr are held in the core, as for a trivalent atom, by pslibrary's PAW files with an added f projector that was set by agreement with VASP.", "In real PrN, 4f levels can lie inside this gap, which may then be narrower, and neither code has them.", "Nothing tests how far the two crystals would react in time, or whether this interface could be grown. Other faces, endings or oxygen contents can give very different values."], "caution": "Some of these results are doubtful; see the notes after them.", "substrate": {"formula": "PrN", "space_group": "Fm-3m", "lattice_lengths_A": [5.202, 5.202, 5.202], "face": "(100)", "cells_in_the_ending": 1, "outer_planes_before_relaxing": "PrN, PrN at 2.6 Å", "on_the_relaxed_bare_face": "each element's outermost atom lies at a depth of 0.0 Å for Pr and 0.1 Å for N", "hse06_gap_eV": 0.42, "r2scan_rvv10_gap_without_spin_orbit_coupling_eV": 0.06, "spin_orbit_coupling_included": true, "bare_ionisation_energy_eV": 3.54, "bare_electron_affinity_eV": 3.12}, "film": {"formula": "HfRu", "space_group": "Pm-3m", "lattice_lengths_A": [3.219, 3.219, 3.219], "face": "(100)", "cells_in_the_ending": 1, "outer_planes_before_relaxing": "Hf, Ru at 1.6 Å", "on_the_relaxed_bare_face": "each element's outermost atom lies at a depth of 0.0 Å for Hf and 1.4 Å for Ru", "note": "The lattice lengths are the unstrained crystal's, and the bare levels the strained film's.", "bare_work_function_eV": 4.26}, "fit": "5 cells of HfRu(100) on 4 of PrN(100), with [02-1] along [011], in 54.1 Å² and 112 atoms; the film is strained by +2.2% and +2.2% in the plane and −0.8% along its normal", "values": {"electron_barrier_eV": -0.44, "hole_barrier_eV": 0.86, "work_of_separation_J_per_m2": 2.2, "shortest_distance_across_A": 2.11, "interface_dipole_eV": 1.58}, "standard_errors": {"work_of_separation_J_per_m2": 0.01, "electron_barrier_eV": 0.45, "hole_barrier_eV": 0.45, "interface_dipole_eV": 0.5, "shortest_distance_across_A": 0.06}, "definitions": {"electron_barrier_eV": "The substrate's conduction edge less the Fermi level.", "hole_barrier_eV": "The Fermi level less the substrate's valence edge.", "work_of_separation_J_per_m2": "The energy to part the interface into two relaxed slabs, with the film still strained.", "shortest_distance_across_A": "The shortest distance between an atom of the substrate and one of the film.", "interface_dipole_eV": "How far joining raises the film's levels against the substrate's, from where a common vacuum level puts them.", "standard_errors": "Rough allowances for tied endings, a field in a slab, charge in r²SCAN's bands or a semimetal's gap on the k-mesh. They aren't statistical, and leave out the method's own error."}, "search": ["the learned potential PET-MAD, with D3's dispersion, relaxed 32 placings of 2 pairs of endings, and has a work of separation of 2.36 J/m² for this one", "PrN ends, before relaxing and in one cell of its face, in PrN, PrN at 2.6 Å", "HfRu ends, before relaxing and in one cell of its face, in Hf, Ru at 1.6 Å", "the potential has no spin, and was given La in place of Pr"], "other_endings": ["in the same DFT with HfRu ending in Ru, Hf at 1.6 Å, which ranks 0.02 J/m² behind: electron barrier −0.25 eV, hole barrier 0.67 eV, dipole +1.15 eV and work of separation 2.18 J/m², with a bare work function of 4.02 eV for HfRu and Ru–N nearest across (its joined cell's furthest atom, of Ru, moved 0.47 Å; less sure, for charge in r²SCAN's own bands and a negative barrier)", "another pair of endings ties with the first, in this ranking or in the potential's alone, so its values could have come first"], "bonding": "shortest distance across 2.11 Å (Hf–N, the film's atom first); contacts within 1.17 times their covalent radii and 0.7 Å of both atoms' shortest: Hf–N 7.4 per nm² at 2.11 Å, Hf–Pr 1.8 per nm² at 2.99 Å, Ru–Pr 1.8 per nm² at 4.01 Å", "structure": {"cell_A": [[7.357, 0.0, 0.0], [0.0, 7.357, 0.0], [0.0, 0.0, 48.0]], "symbols": "Pr N Pr N Pr N Pr N Pr N Pr N Pr N Pr N Pr N Pr N Pr N Pr N Pr N Pr N Pr N Pr N Pr N Pr N Pr N Pr N Pr N Pr N Pr N Pr N Pr N Pr N Pr N Pr N Pr N Pr N Pr N Pr N Pr N Pr N Pr N Pr N Ru Hf Ru Hf Ru Hf Ru Hf Ru Hf Ru Hf Ru Hf Ru Hf Ru Hf Ru Hf Ru Hf Ru Hf Ru Hf Ru Hf Ru Hf Ru Hf Ru Hf Ru Hf Ru Hf Ru Hf", "substrate_atoms": 72, "positions_from_the_learned_potential_A": [[0.0, 0.0, 6.85], [1.84, 1.83, 6.96], [1.84, 1.84, 9.42], [7.35, 0.0, 9.33], [3.68, 3.68, 12.05], [1.84, 1.84, 12.05], [1.84, 1.84, 14.65], [-0.0, 3.68, 14.65], [0.0, 0.0, 17.25], [1.84, 1.84, 17.25], [1.84, 1.84, 19.85], [3.68, -0.0, 19.85], [0.0, 0.0, 22.45], [1.84, 1.84, 22.45], [1.85, 1.84, 24.99], [7.36, 0.0, 25.18], [0.02, 0.01, 27.57], [1.86, 1.98, 27.99], [0.0, 3.68, 6.85], [1.84, 5.51, 6.96], [1.84, 5.52, 9.42], [7.35, 3.68, 9.33], [3.68, 7.36, 12.05], [1.84, 5.52, 12.05], [1.84, 5.52, 14.65], [-0.0, 7.36, 14.65], [-0.0, 3.68, 17.25], [1.84, 5.52, 17.25], [1.84, 5.52, 19.85], [3.68, 3.68, 19.85], [-0.0, 3.68, 22.45], [1.84, 5.52, 22.45], [1.84, 5.52, 24.99], [7.35, 3.68, 25.08], [7.35, 3.68, 27.52], [1.69, 5.55, 28.0], [3.68, 0.0, 6.85], [5.51, 1.83, 6.96], [5.52, 1.84, 9.42], [3.68, 0.0, 9.33], [7.36, 3.68, 12.05], [5.52, 1.84, 12.05], [5.52, 1.84, 14.65], [3.68, 3.68, 14.65], [3.68, -0.0, 17.25], [5.52, 1.84, 17.25], [5.52, 1.84, 19.85], [7.36, 7.36, 19.85], [3.68, -0.0, 22.45], [5.52, 1.84, 22.45], [5.52, 1.83, 24.99], [3.67, 7.36, 25.24], [3.69, 7.33, 27.64], [5.66, 1.79, 27.99], [3.68, 3.68, 6.85], [5.51, 5.51, 6.96], [5.52, 5.52, 9.42], [3.68, 3.68, 9.33], [7.36, 7.36, 12.05], [5.52, 5.52, 12.05], [5.52, 5.52, 14.65], [3.68, 7.36, 14.65], [3.68, 3.68, 17.25], [5.52, 5.52, 17.25], [5.52, 5.52, 19.85], [7.36, 3.68, 19.85], [3.68, 3.68, 22.45], [5.52, 5.52, 22.45], [5.51, 5.51, 24.99], [3.68, 3.68, 25.18], [3.69, 3.65, 27.58], [5.47, 5.36, 28.0], [5.87, 6.63, 41.15], [6.61, 1.48, 39.86], [5.87, 6.63, 38.12], [6.61, 1.49, 36.61], [5.89, 6.63, 34.95], [6.6, 1.49, 33.34], [5.92, 6.67, 31.77], [6.2, 1.65, 30.05], [7.34, 3.69, 41.15], [0.72, 5.9, 39.86], [7.35, 3.69, 38.12], [0.72, 5.9, 36.61], [7.35, 3.69, 34.9], [0.73, 5.88, 33.34], [7.34, 3.68, 31.57], [1.13, 5.71, 30.05], [2.93, 5.16, 41.15], [3.67, 0.01, 39.86], [2.93, 5.16, 38.12], [3.67, 0.01, 36.61], [2.93, 5.14, 34.95], [3.66, 0.01, 33.55], [2.97, 5.1, 31.77], [3.65, 0.01, 30.67], [4.4, 2.21, 41.15], [5.14, 4.42, 39.86], [4.4, 2.22, 38.12], [5.14, 4.43, 36.61], [4.4, 2.24, 34.95], [5.15, 4.43, 33.34], [4.36, 2.27, 31.76], [5.31, 4.83, 30.05], [1.46, 0.74, 41.15], [2.2, 2.95, 39.86], [1.46, 0.75, 38.12], [2.19, 2.96, 36.61], [1.44, 0.75, 34.95], [2.19, 2.94, 33.34], [1.4, 0.69, 31.76], [2.01, 2.54, 30.05]], "relaxed_positions_A": [[0.0, 0.0, 6.85], [1.84, 1.83, 6.96], [1.84, 1.84, 9.42], [7.35, 0.0, 9.33], [3.68, 3.68, 12.05], [1.84, 1.84, 12.05], [1.84, 1.84, 14.65], [0.0, 3.68, 14.65], [0.0, 0.0, 17.25], [1.84, 1.84, 17.25], [1.84, 1.84, 19.85], [3.68, 0.0, 19.85], [0.0, 0.0, 22.45], [1.84, 1.84, 22.45], [1.84, 1.84, 25.0], [7.36, 0.0, 25.12], [-0.0, 0.0, 27.54], [1.86, 1.92, 27.79], [0.0, 3.68, 6.85], [1.84, 5.51, 6.96], [1.84, 5.52, 9.42], [7.35, 3.68, 9.33], [3.68, 7.36, 12.05], [1.84, 5.52, 12.05], [1.84, 5.52, 14.65], [0.0, 7.36, 14.65], [0.0, 3.68, 17.25], [1.84, 5.52, 17.25], [1.84, 5.52, 19.85], [3.68, 3.68, 19.85], [0.0, 3.68, 22.45], [1.84, 5.52, 22.45], [1.84, 5.52, 25.0], [7.36, 3.68, 25.02], [7.36, 3.68, 27.44], [1.75, 5.54, 27.79], [3.68, 0.0, 6.85], [5.51, 1.83, 6.96], [5.52, 1.84, 9.42], [3.68, 0.0, 9.33], [7.36, 3.68, 12.05], [5.52, 1.84, 12.05], [5.52, 1.84, 14.65], [3.68, 3.68, 14.65], [3.68, 0.0, 17.25], [5.52, 1.84, 17.25], [5.52, 1.84, 19.85], [7.36, 7.36, 19.85], [3.68, 0.0, 22.45], [5.52, 1.84, 22.45], [5.52, 1.84, 25.0], [3.68, 7.36, 25.13], [3.68, 7.36, 27.55], [5.6, 1.82, 27.79], [3.68, 3.68, 6.85], [5.51, 5.51, 6.96], [5.52, 5.52, 9.42], [3.68, 3.68, 9.33], [7.36, 7.36, 12.05], [5.52, 5.52, 12.05], [5.52, 5.52, 14.65], [3.68, 7.36, 14.65], [3.68, 3.68, 17.25], [5.52, 5.52, 17.25], [5.52, 5.52, 19.85], [7.36, 3.68, 19.85], [3.68, 3.68, 22.45], [5.52, 5.52, 22.45], [5.51, 5.52, 25.0], [3.68, 3.68, 25.12], [3.68, 3.68, 27.54], [5.49, 5.44, 27.79], [5.88, 6.62, 40.96], [6.62, 1.47, 39.67], [5.88, 6.62, 37.93], [6.62, 1.47, 36.42], [5.91, 6.62, 34.77], [6.6, 1.5, 33.17], [5.96, 6.72, 31.62], [6.07, 1.78, 29.85], [7.35, 3.67, 40.96], [0.73, 5.88, 39.67], [7.35, 3.68, 37.93], [0.73, 5.89, 36.42], [7.35, 3.68, 34.73], [0.75, 5.86, 33.17], [7.35, 3.68, 31.45], [1.28, 5.58, 29.85], [2.94, 5.14, 40.96], [3.68, -0.0, 39.67], [2.94, 5.15, 37.93], [3.67, 0.0, 36.42], [2.94, 5.12, 34.77], [3.68, 0.0, 33.41], [3.03, 5.08, 31.62], [3.68, 0.0, 30.54], [4.41, 2.2, 40.96], [5.15, 4.41, 39.67], [4.41, 2.2, 37.93], [5.15, 4.42, 36.42], [4.41, 2.23, 34.77], [5.18, 4.43, 33.17], [4.32, 2.28, 31.62], [5.45, 4.96, 29.85], [1.47, 0.73, 40.96], [2.2, 2.94, 39.67], [1.47, 0.73, 37.93], [2.2, 2.94, 36.42], [1.44, 0.73, 34.77], [2.17, 2.93, 33.17], [1.39, 0.64, 31.62], [1.9, 2.4, 29.85]], "largest_force_eV_per_A": 0.062}, "notes_on_the_results": {"known_limit": "Against measurements of liquid metals on crystals with a gap, this method's works of separation did worse than predicting no change. They are those of ideal, clean faces, and can be many times the measured ones, above all on diamond, SiC and nitrides. ", "warnings": ["r²SCAN all but closes PrN's gap, so its edges are less sure.", "The Fermi level has reached r²SCAN's own conduction band, whose carriers hold it back, so the barriers are less sure. The edges are read just behind the relaxed atoms.", "A negative barrier's size isn't reliable, since the edges were corrected after the charge had settled, and the k-mesh misses the band's extremum. It means that there is little or no barrier, and that the other is about the gap."]}, "run_times": ["structure search with the learned potential PET-MAD and D3 (112 atoms): 193 s on 16 vCPUs (AMD EPYC).", "r²SCAN+rVV10 potentials and edges of a bulk crystal in our DFT code (2 atoms): 4 s on 16 vCPUs (AMD EPYC).", "HSE06 band edges of a bulk crystal in our DFT code (2 atoms): 28 s on 16 vCPUs (AMD EPYC).", "r²SCAN+rVV10 relaxation of a slab in our DFT code, 5 runs (40 to 112 atoms): 43 to 580 s each on 16 vCPUs (AMD EPYC).", "r²SCAN+rVV10 single point of a slab in our DFT code, 5 runs (40 to 112 atoms): 36 to 285 s each on 16 vCPUs (AMD EPYC)."]}